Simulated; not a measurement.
{"series": "Covers on the 1.81 nm (110) film of MoSi2 (C11b)", "what_changes": "the element on its upper face, at 5.6 atoms per nm²", "about": "These values are gathered from the members' own records, and the series may have further members that aren't given here. A pair of members is compared in the methods that have both. The methods disagree on it if two put it in opposite orders, each by more than any stated margin, and it's otherwise too close to tell if one is within that margin. Signs are counted likewise. A percentage is null where the mean size is within the margin. Agreement between methods doesn't show that they're right.", "quantities": [{"quantity": "the change in the ballistic conductance along [1-1-1], in % of the bare film's", "methods_and_checks": [{"for": ["F", "O"], "about": "Plane-wave DFT in VASP, for perfect, free-standing cuts through the crystal, relaxed in r²SCAN, and scaled to each other method's lattice. The cover has one atom in each repeat of the bare film, or 5.6 per nm². It's perfectly ordered, so it changes the bands but scatters nothing. Its atoms lie 4.5 Å apart, in rows that are 3.9 Å apart and run at 0° to [1-1-1] and 60° to [1-10]. Sizes are nominal. The ballistic conductance counts the open channels at 300 K, and isn't a resistivity. It hasn't been checked against measurements."}, {"for": ["H", "N"], "about": "Plane-wave DFT in VASP, for perfect, free-standing cuts through the crystal, relaxed in r²SCAN, and scaled to each other method's lattice. The cover has one atom in each repeat of the bare film, or 5.6 per nm². It's perfectly ordered, so it changes the bands but scatters nothing. Its atoms lie 4.5 Å apart, in rows that are 3.9 Å apart and run at 60° to [1-1-1] and 60° to [1-10]. Sizes are nominal. The ballistic conductance counts the open channels at 300 K, and isn't a resistivity. It hasn't been checked against measurements."}], "members": [{"member": "F", "r²SCAN": -14.0, "PBEsol": -15.0, "RPBE": -13.0}, {"member": "H", "r²SCAN": -18.0, "PBEsol": -20.0, "RPBE": -18.0}, {"member": "N", "r²SCAN": -23.0, "PBEsol": -26.0, "RPBE": -25.0}, {"member": "O", "r²SCAN": -23.0, "PBEsol": -19.0, "RPBE": -21.0}], "agreement": {"margin": 3.0, "all methods": {"on_each_member's_sign": {"agree": 4, "disagree": 0}, "on_each_pair's_order": {"agree": 4, "disagree": 0, "too_close_to_tell": 2}}, "PBEsol against r²SCAN": {"on_each_member's_sign": {"agree": 4, "disagree": 0}, "on_each_pair's_order": {"agree": 4, "disagree": 0, "too_close_to_tell": 2}, "mean_difference": -0.5, "mean_absolute_difference_as_percent_of_the_mean_size": 12.8, "mean_absolute_difference_in_changes_between_members_as_percent_of_their_mean_size": 68.8}, "RPBE against r²SCAN": {"on_each_member's_sign": {"agree": 4, "disagree": 0}, "on_each_pair's_order": {"agree": 4, "disagree": 0, "too_close_to_tell": 2}, "mean_difference": 0.25, "mean_absolute_difference_as_percent_of_the_mean_size": 6.4, "mean_absolute_difference_in_changes_between_members_as_percent_of_their_mean_size": 40.6}}}, {"quantity": "the change in the ballistic conductance along [1-10], in % of the bare film's", "methods_and_checks": [{"for": ["F", "O"], "about": "Plane-wave DFT in VASP, for perfect, free-standing cuts through the crystal, relaxed in r²SCAN, and scaled to each other method's lattice. The cover has one atom in each repeat of the bare film, or 5.6 per nm². It's perfectly ordered, so it changes the bands but scatters nothing. Its atoms lie 4.5 Å apart, in rows that are 3.9 Å apart and run at 0° to [1-1-1] and 60° to [1-10]. Sizes are nominal. The ballistic conductance counts the open channels at 300 K, and isn't a resistivity. It hasn't been checked against measurements."}, {"for": ["H", "N"], "about": "Plane-wave DFT in VASP, for perfect, free-standing cuts through the crystal, relaxed in r²SCAN, and scaled to each other method's lattice. The cover has one atom in each repeat of the bare film, or 5.6 per nm². It's perfectly ordered, so it changes the bands but scatters nothing. Its atoms lie 4.5 Å apart, in rows that are 3.9 Å apart and run at 60° to [1-1-1] and 60° to [1-10]. Sizes are nominal. The ballistic conductance counts the open channels at 300 K, and isn't a resistivity. It hasn't been checked against measurements."}], "members": [{"member": "F", "r²SCAN": -15.0, "PBEsol": -19.0, "RPBE": -15.0}, {"member": "H", "r²SCAN": -17.0, "PBEsol": -22.0, "RPBE": -18.0}, {"member": "N", "r²SCAN": -18.0, "PBEsol": -23.0, "RPBE": -21.0}, {"member": "O", "r²SCAN": -22.0, "PBEsol": -19.0, "RPBE": -19.0}], "agreement": {"margin": 3.0, "all methods": {"on_each_member's_sign": {"agree": 4, "disagree": 0}, "on_each_pair's_order": {"agree": 0, "disagree": 1, "too_close_to_tell": 5}}, "PBEsol against r²SCAN": {"on_each_member's_sign": {"agree": 4, "disagree": 0}, "on_each_pair's_order": {"agree": 0, "disagree": 1, "too_close_to_tell": 5}, "mean_difference": -2.75, "mean_absolute_difference_as_percent_of_the_mean_size": 23.6, "mean_absolute_difference_in_changes_between_members_as_percent_of_their_mean_size": 113.6}, "RPBE against r²SCAN": {"on_each_member's_sign": {"agree": 4, "disagree": 0}, "on_each_pair's_order": {"agree": 1, "disagree": 0, "too_close_to_tell": 5}, "mean_difference": -0.25, "mean_absolute_difference_as_percent_of_the_mean_size": 9.7, "mean_absolute_difference_in_changes_between_members_as_percent_of_their_mean_size": 86.4}}}]}